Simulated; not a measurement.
{"property": "segregation of a dopant, solute or vacancy to a planar fault", "host": "ZnTe", "host_structure": "zinc-blende", "fault": "intrinsic stacking fault on (1 1 1)", "guest": "interstitial He, neutral", "series": ["Interstitials at the intrinsic stacking fault on (1 1 1) in zinc-blende ZnTe"], "definition": "A segregation energy is that of the cell with the guest at a site, less that with it at the reference, 12.8 Å from the fault's middle. A negative one means that the fault binds the guest. The record is for this charge alone, which needn't be the stable one.", "method": "r²SCAN, with plane waves and PAW, in a fixed periodic cell of 192 sites, in which the faults lie 28 Å apart and the guest 15.0 Å from its images. The learned potential PET-MAD, which knows no charge, relaxed 24 starts, in the empty spheres and bonds near the fault and far from it. r²SCAN relaxed every atom from 8 starts, among them the potential's lowest forms, shaken and without symmetry. The plane waves faded out smoothly about a cutoff of 360 eV, with Gaussian smearing of 0.01 eV, and energies are taken to zero width. The k-mesh was 2×2×1, shifted off Γ. The DFT code's search for lower electronic states ran on each final structure, and included magnetic ones. HSE06 and PBEsol repeated the main sites as single points on r²SCAN's structures, at 300 and 300 eV. The structures were scaled by 0.992 for PBEsol, which brings the pure host to that functional's own volume. There is no spin–orbit coupling, and no vibration or temperature. Neighbours are listed out to 3.23 Å, or to 1.22 times the nearest one's distance if that is more.", "known_errors": "No segregation energy has been checked against a measurement. Wider or longer cells moved ten guests' energies by 0.003 eV (3%) on average, and at most by 0.019. A search with about three times the starts, and harder shakes, changed one of 32 cases drawn at random by over 0.01 eV: an interstitial H, by 0.08. None of those guests had a lone pair.", "segregation_energy_on_the_lowest_site_found_in_the_fault's_own_layers_eV": {"r2SCAN": -0.099, "HSE06": -0.098, "PBEsol": -0.099}, "agreement": "The methods agree on the sign. They span 0.001, or 1% of their mean size.", "sites": [{"height_ang": 1.56, "segregation_energy_eV": {"r2SCAN": -0.097}, "r2SCAN": {"neighbours_ang": "3 Zn at 2.775, 3 Te at 2.969, 3 Te at 3.201", "bader_charge_e": -0.06, "gap_on_a_mesh_that_misses_the_band_edges_eV": 2.46}}, {"height_ang": -1.99, "segregation_energy_eV": {"r2SCAN": -0.099, "HSE06": -0.098, "PBEsol": -0.099}, "r2SCAN": {"neighbours_ang": "3 Zn at 2.774, 3 Te at 2.971, 3 Te at 3.197", "bader_charge_e": -0.06, "gap_on_a_mesh_that_misses_the_band_edges_eV": 2.46}}, {"height_ang": 4.87, "segregation_energy_eV": {"r2SCAN": 0.002}, "r2SCAN": {"neighbours_ang": "4 Zn at 2.692, 6 Te at 3.070", "bader_charge_e": -0.06, "gap_on_a_mesh_that_misses_the_band_edges_eV": 2.46}}, {"height_ang": 11.93, "segregation_energy_eV": {"r2SCAN": 0.0}, "r2SCAN": {"neighbours_ang": "4 Zn at 2.691, 6 Te at 3.069", "bader_charge_e": -0.06, "gap_on_a_mesh_that_misses_the_band_edges_eV": 2.46}}, {"height_ang": -11.93, "segregation_energy_eV": {"r2SCAN": 0.246}, "r2SCAN": {"neighbours_ang": "4 Te at 2.717, 6 Zn at 3.053", "bader_charge_e": -0.07, "gap_on_a_mesh_that_misses_the_band_edges_eV": 2.46}}, {"height_ang": -12.81, "role": "the reference", "stands_at_eV": 0.0, "r2SCAN": {"neighbours_ang": "4 Zn at 2.690, 6 Te at 3.070", "bader_charge_e": -0.06, "gap_on_a_mesh_that_misses_the_band_edges_eV": 2.46}}, {"height_ang": 12.81, "segregation_energy_eV": {"r2SCAN": 0.246}, "r2SCAN": {"neighbours_ang": "4 Te at 2.717, 5 Zn at 3.053, 1 Zn at 3.055", "bader_charge_e": -0.07, "gap_on_a_mesh_that_misses_the_band_edges_eV": 2.46}}], "relaxation_volume_at_the_reference_from_the_cell's_pressure_r2SCAN_ang3": 4.5, "clean_fault_r2SCAN": {"energy_mJ_per_m2": 22.3, "expansion_along_the_normal_ang": 0.034, "volume_for_each_site_ang3": 28.61}, "perfect_crystal_r2SCAN": {"space_group": "F-43m (216)", "unstrained_cell_to_which_the_indices_refer": {"a_ang": 6.114, "b_ang": 6.114, "c_ang": 6.114, "alpha": 90.0, "beta": 90.0, "gamma": 90.0}, "bulk_modulus_at_fixed_shape_and_sites_GPa": 50, "unstrained_gap_eV": 1.8}, "structures_r2SCAN": {"about": "The atoms are those nearest the guest, in Å from it, with z along the fault's normal.", "cell_ang": [[12.97, -7.488, 0.0], [0.0, 14.977, 0.0], [0.0, 0.0, 28.275]], "at_a_height_of_-1.99_ang": ["He 0.000 0.000 0.000", "Zn 0.001 -2.537 -1.120", "Zn 2.198 1.268 -1.121", "Zn -2.197 1.269 -1.121", "Te -2.193 1.266 1.552", "Te 0.001 -2.534 1.552", "Te 2.194 1.266 1.552", "Te -2.162 -1.248 -1.997", "Te 0.000 2.497 -1.997", "Te 2.163 -1.249 -1.997", "Zn -2.155 -1.245 2.425", "Zn 0.001 2.488 2.425", "Zn 2.156 -1.245 2.424"], "at_the_reference": ["He 0.000 0.000 0.000", "Zn -0.001 -0.001 2.690", "Zn -2.195 1.270 -0.897", "Zn -0.001 -2.536 -0.898", "Zn 2.197 1.267 -0.896", "Te -2.170 -1.252 -1.773", "Te -2.171 1.253 1.772", "Te 2.170 1.253 1.772", "Te 0.001 2.505 -1.774", "Te 0.000 -2.507 1.772", "Te 2.169 -1.253 -1.774"]}, "run_times": ["r²SCAN relaxation of the perfect crystal, in the DFT code (2 atoms): 9 s on 8 vCPUs (AMD EPYC).", "r²SCAN relaxation of a fault, with single points of it and of the perfect crystal, in the DFT code (16 atoms): 59 s on 16 vCPUs (AMD EPYC).", "a search of a guest's sites and forms on the learned potential PET-MAD (192 atoms): 118 s on 16 vCPUs (Intel Xeon).", "r²SCAN runs of the wide cell without a guest, in the DFT code, 2 runs (192 atoms): 25 to 347 s each on 16 vCPUs (AMD EPYC, Intel Xeon).", "r²SCAN relaxation and single point of a guest at one site, in the DFT code, 8 runs (193 atoms): 643 to 1,986 s each on 16 vCPUs (AMD EPYC, Intel Xeon).", "HSE06 single points on r²SCAN's structures, in the DFT code (193 atoms): 58 s on one H100.", "PBEsol search for the perfect crystal's volume, in the DFT code (2 atoms): 5 s on 8 vCPUs (AMD EPYC).", "PBEsol single points on r²SCAN's structures, in the DFT code, 2 runs (193 atoms): 267 to 469 s each on 16 vCPUs (AMD EPYC, Intel Xeon)."]}